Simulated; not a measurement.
{"film": "amorphous Ga–Zn oxide (Ga:Zn = 2:1)", "defect": "an oxygen vacancy", "series": "Oxygen vacancies in amorphous Ga–Zn oxide (Ga:Zn = 2:1), from site to site", "method": "Plane-wave PAW DFT in our DFT code, at the one k-point (¼, ¼, ¼) and at the film's own fixed lattice. r²SCAN found the structures, with the middle of a smooth cutoff at 330 eV in the searches and then at 540 eV. HSE06, DD-PBE0 and HISS are single points at those structures, at 510 eV. DD-PBE0 has 1/ε∞ = 0.313 of exact exchange, by the film's calculated ε∞, and HISS is a double range-separated hybrid. An even number of electrons was relaxed without spin, and then tested for a lower magnetic state in r²SCAN, but in the hybrids only at saddles with a narrow gap. \"HSE06, relaxed\" is no single point, but has each structure converged again in HSE06. At each charge DFT relaxed starting structures about the site, and for a full shell that stayed there a learned potential proposed more. The lowest form at the site was taken, which needn't be the lowest in the cell. Where hops were searched, it then settled, step by step, into any lower minimum that it reaches with its electrons kept, either over less than 0.2 eV or, if that minimum is no hop away, by a way no higher than its lowest hop. Values are for the settled form unless they say otherwise. A vacancy lies at that O site of the perfect film which is left over when all O are matched to those by the least movement, so it can move while trapped electrons stay on some of the same metals. An ionised one often settles at another site, and its main level then includes that move. Annealing, which wasn't done, would let an ionised one find lower sites and the glass close up further about it, and so raise its levels. A hop moves an O or H by over 1.5 Å to another site, or changes what an H is bonded to. It keeps any trapped electrons at every minimum and saddle on its way, and in r²SCAN has a barrier back of at least 0.15 eV. Its barrier is r²SCAN's highest saddle over the start, with no zero-point energy or correction for images. Where it has several, those within 0.1 eV of that one were tested too, and some lower ones, as where its prefactor is large. Its rate adds the waiting time over any of them that lengthens the wait by a quarter or more in some method. An untested one may still be the slowest. A rate is along that one way, and counts no time in any minimum but the start. A hop's end may fall further. A single hop may be undone, so these aren't the activation energies of diffusion. Climbing-image nudged elastic bands (NEBs) ran towards the likeliest neighbouring minima. A saddle was sought at each hump, and any that converged was relaxed down both sides, until saddles, or NEBs with no hump, joined the two ends, or a few rounds had run. The lowest hops found are given, with each sort of end in turn. Rates are from harmonic transition-state theory with quantum modes and no thermal expansion, times Skodje and Truhlar's tunnelling factor for a parabolic barrier. A prefactor is one saddle's rate divided by exp(−barrier/kT), so it includes the zero-point energy, which the barrier leaves out. Every method's rate has r²SCAN's prefactor, in which any other mode within 15 cm⁻¹ of zero counts as 15. The modes are the whole cell's, at the lower cutoff. Structures and charges are r²SCAN's. In, Ga and Zn count as bonded to O within 2.65, 2.35 and 2.5 Å, and to H within 2.45, 2.2 and 2.25. A bond to O is broken or made if it passes that by 0.15 Å on both sides. Coordinates are in Å from the O, the vacant site, the H or the middle of two H.", "film's_making": "The film is modelled by 8 cubic, periodic and stoichiometric cells of 168 atoms, with no surface and no hydrogen of their own. A learned potential cooled each from a melt, at 10 K/ps from 1,900 to 700 K, at no pressure. r²SCAN relaxed the cells to zero pressure, though a cube keeps a shear stress of about 1 GPa, and aged them: it put a vacancy (neutral, and +2) or a proton at each O, or a hydride beside each metal atom, relaxed, undid that and relaxed again, and kept any form that was over 0.04 eV lower with no O–O or metal–metal bond. A wider search can still find lower ones. A sputtered or ALD film isn't made so, and its structure may differ.", "known_errors": "At 34 sites r²SCAN's search was repeated with twice the effort and another seed. Of their 50 lowest barriers, 37 stayed within 0.05 eV. The rest moved by a median of 24%, and three several-fold, mostly as the defect began in another form. At the full cutoff and with opposite finite differences, 12 hops' r²SCAN prefactors moved by 0.08 of a decade (root mean square; 20%), but the harmonic approximation itself wasn't tested. Converged again in cells eight times as large, in r²SCAN at the lower cutoff, 61 barriers moved by 0.10 eV (root mean square; 12% of their mean), and most where the defect rearranges the film widely. Nine more had saddles whose filled level lay over r²SCAN's conduction edge or within 0.3 eV of it, and at least four of those ionised. Even with their electrons kept at the defect, the nine fell by 25% on average (17% in HSE06 at those structures), and two by over 75%. At the same structures, 31 r²SCAN barriers differed in VASP by 0.05 eV (root mean square; 6%). Against the RPA at the same structures, 36 barriers of defects with H were on average 12% lower in r²SCAN, and 7 to 8% in HSE06 and DD-PBE0, while HISS's scattered by 12%. For 24 of bare vacancies, the root mean square difference was 5% in HSE06 and DD-PBE0, 10% in r²SCAN and 14% in HISS. ", "lab_check": "We found no measured barrier or rate that is known to be this defect's, so these values are unchecked. Models of films' anneals and transistors' drift that were built on like calculations have missed their tests against measurements.", "cell": {"atoms": "Ga48 Zn24 O96", "side_Å": 12.8, "film's_density_g/cm³": 5.08}, "site": "cell 4, site 161 (Ga2Zn), an O that was chosen at random, apart from its cell's others", "charges": [{"charge": "+2", "start": {"vacant_O_site_in_the_perfect_film": {"its_metals_(and_how_many_O_each_has)": "Ga at 1.82 Å (4 O), Ga at 1.95 Å (5 O), Zn at 1.98 Å (4 O)", "Bader_charge_e": -1.31, "electron's_potential_energy_over_the_mean_at_O_eV": 0.25}}, "search": "19 relaxations at neighbouring places, 57 NEBs and 63 saddles", "hops": [{"hop": "the vacancy moves", "saddles_on_the_way": 3, "at_the_highest": "a rearrangement on the way", "film's_change": {"furthest_move": "O by 1.54 Å", "move_over_0.5_Å": "4 O, 3 Zn and 1 Ga", "bonds_broken": "1 Ga–O and 5 Zn–O", "bonds_made": "2 Ga–O and 3 Zn–O"}, "saddle": {"its_unstable_mode_moves_most": "O", "moving_O's_metals": "Ga at 1.84 Å (4 O), Ga at 1.98 Å (5 O), Zn at 2.41 Å (4 O)", "atoms_within_3.5_Å_of_the_moving_O_xyz": "O 0.00 0.00 0.00; Ga -0.82 -1.27 -1.05; Ga 0.50 0.41 1.88; Zn 2.22 -0.87 -0.37; Ga -1.15 2.42 0.36; O 2.38 0.23 1.30; O -0.51 1.98 1.97; O 2.07 0.23 -2.04; O -0.49 -1.02 2.74; O -2.18 -0.53 -2.09; O -0.91 -2.96 -0.36; O 0.12 -1.70 -2.73", "imaginary_wavenumber_cm⁻¹": 130}, "end": {"metals_about_the_emptied_site": "Ga2Zn"}, "end_over_the_start_eV": {"r²SCAN": -0.19, "HSE06": -0.13, "DD-PBE0": -0.13, "HISS": -0.16, "HSE06, relaxed": -0.15}, "barrier_eV": {"r²SCAN": 0.45, "HSE06": 0.58, "DD-PBE0": 0.66, "HISS": 0.73, "HSE06, relaxed": 0.59}, "barrier's_range_across_methods": {"eV": 0.28, "percent_of_their_mean": 46}, "zero-point_change_eV": -0.06, "other_saddles_that_slow_it": [{"over_r²SCAN's_highest_eV": {"r²SCAN": -0.09, "HSE06": -0.15, "DD-PBE0": -0.16, "HISS": -0.15}, "imaginary_wavenumber_cm⁻¹": 87, "zero-point_change_eV": -0.06, "prefactor_THz": {"100 °C": 74.0, "250 °C": 58.0, "400 °C": 52.0}}], "rates": {"100 °C": {"prefactor_THz": 150.0, "log10_of_the_rate_per_second": {"r²SCAN": 8.0, "HSE06": 6.3, "DD-PBE0": 5.2, "HISS": 4.3, "HSE06, relaxed": 6.2}, "range_in_decades": 3.7}, "250 °C": {"prefactor_THz": 110.0, "log10_of_the_rate_per_second": {"r²SCAN": 9.6, "HSE06": 8.4, "DD-PBE0": 7.7, "HISS": 7.0, "HSE06, relaxed": 8.4}, "range_in_decades": 2.6}, "400 °C": {"prefactor_THz": 100.0, "log10_of_the_rate_per_second": {"r²SCAN": 10.5, "HSE06": 9.6, "DD-PBE0": 9.0, "HISS": 8.5, "HSE06, relaxed": 9.5}, "range_in_decades": 2.0}}, "notes": ["Its rates count the other saddle given too, while the barrier and the prefactor beside them are those of r²SCAN's highest alone. A height over it is from single points at both saddles, as the search left them, with spin tested only at a narrow gap. Relaxed HSE06 takes HSE06's."]}, {"hop": "the vacancy moves", "saddles_on_the_way": 6, "at_the_highest": "a rearrangement on the way", "film's_change": {"furthest_move": "O by 2.34 Å", "move_over_0.5_Å": "10 O, 4 Ga and 2 Zn", "bonds_broken": "5 Ga–O and 5 Zn–O", "bonds_made": "6 Ga–O and 3 Zn–O"}, "saddle": {"its_unstable_mode_moves_most": "Ga", "moving_O's_metals": "Ga at 1.85 Å (4 O), Ga at 1.98 Å (5 O)", "atoms_within_3.5_Å_of_the_moving_O_xyz": "O 0.00 0.00 0.00; Ga -0.92 -1.24 1.01; Ga 1.69 -0.53 -0.89; Ga -0.72 2.12 0.84; O -0.06 0.70 -2.82; O 2.18 1.43 -1.44; O 2.98 -0.15 0.36; O -0.33 -1.13 2.77; Ga 0.67 2.24 -2.06; O 1.69 -2.49 -0.79; O -0.28 3.03 -0.71; O -2.75 -1.18 1.07; O 0.16 2.02 2.49; O -0.31 -3.06 1.09; O -2.55 2.02 0.92", "imaginary_wavenumber_cm⁻¹": 109}, "end": {"metals_about_the_emptied_site": "Ga3"}, "end_over_the_start_eV": {"r²SCAN": 0.41, "HSE06": 0.53, "DD-PBE0": 0.64, "HISS": 0.73, "HSE06, relaxed": 0.53}, "barrier_eV": {"r²SCAN": 1.31, "HSE06": 1.52, "DD-PBE0": 1.69, "HISS": 1.84, "HSE06, relaxed": 1.52}, "barrier's_range_across_methods": {"eV": 0.53, "percent_of_their_mean": 34}, "zero-point_change_eV": -0.13, "other_saddles_that_slow_it": [{"over_r²SCAN's_highest_eV": {"r²SCAN": 0.0, "HSE06": -0.02, "DD-PBE0": -0.03, "HISS": -0.05}, "imaginary_wavenumber_cm⁻¹": 56, "zero-point_change_eV": -0.11, "prefactor_THz": {"100 °C": 1300.0, "250 °C": 840.0, "400 °C": 700.0}}], "rates": {"100 °C": {"prefactor_THz": 2700.0, "log10_of_the_rate_per_second": {"r²SCAN": -2.7, "HSE06": -5.4, "DD-PBE0": -7.7, "HISS": -9.6, "HSE06, relaxed": -5.5}, "range_in_decades": 6.9}, "250 °C": {"prefactor_THz": 1600.0, "log10_of_the_rate_per_second": {"r²SCAN": 2.1, "HSE06": 0.2, "DD-PBE0": -1.4, "HISS": -2.8, "HSE06, relaxed": 0.2}, "range_in_decades": 4.9}, "400 °C": {"prefactor_THz": 1300.0, "log10_of_the_rate_per_second": {"r²SCAN": 4.9, "HSE06": 3.4, "DD-PBE0": 2.1, "HISS": 1.1, "HSE06, relaxed": 3.3}, "range_in_decades": 3.8}}, "notes": ["Its prefactor is unusually large, as the modes are much softer at the saddle. The harmonic rate may be too high.", "Its rates count the other saddle given too, while the barrier and the prefactor beside them are those of r²SCAN's highest alone. A height over it is from single points at both saddles, as the search left them, with spin tested only at a narrow gap. Relaxed HSE06 takes HSE06's."]}, {"hop": "the vacancy moves", "saddles_on_the_way": 3, "at_the_highest": "a rearrangement on the way", "film's_change": {"furthest_move": "O by 2.28 Å", "move_over_0.5_Å": "7 O, 3 Ga and 3 Zn", "bonds_broken": "2 Ga–O and 6 Zn–O", "bonds_made": "3 Ga–O and 2 Zn–O"}, "saddle": {"its_unstable_mode_moves_most": "Ga", "moving_O's_metals": "Ga at 1.82 Å (4 O), Zn at 1.92 Å (4 O)", "atoms_within_3.5_Å_of_the_moving_O_xyz": "O 0.00 0.00 0.00; Ga -0.89 0.93 1.29; Zn -1.34 -0.14 -1.37; Ga 2.32 0.35 -0.86; O 2.14 -1.45 -0.96; O 2.58 1.55 0.40; O -0.21 -0.53 -3.02; O -0.35 2.75 1.40; O -2.73 0.71 1.30; Ga 0.96 -1.78 -2.36; O -0.44 0.49 3.05; O -2.29 -1.89 -1.01; Ga -1.19 -3.05 -0.24; O 2.19 -1.21 2.23; O -2.72 1.01 -1.84; Ga 0.68 -0.92 3.29; O -0.17 2.40 -2.51", "imaginary_wavenumber_cm⁻¹": 136}, "end": {"metals_about_the_emptied_site": "Ga2Zn"}, "end_over_the_start_eV": {"r²SCAN": 1.0, "HSE06": 1.13, "DD-PBE0": 1.2, "HISS": 1.2, "HSE06, relaxed": 1.13}, "barrier_eV": {"r²SCAN": 1.51, "HSE06": 1.67, "DD-PBE0": 1.76, "HISS": 1.81, "HSE06, relaxed": 1.67}, "barrier's_range_across_methods": {"eV": 0.3, "percent_of_their_mean": 18}, "zero-point_change_eV": -0.06, "rates": {"100 °C": {"prefactor_THz": 330.0, "log10_of_the_rate_per_second": {"r²SCAN": -5.9, "HSE06": -8.0, "DD-PBE0": -9.3, "HISS": -10.0, "HSE06, relaxed": -8.0}, "range_in_decades": 4.1}, "250 °C": {"prefactor_THz": 270.0, "log10_of_the_rate_per_second": {"r²SCAN": -0.1, "HSE06": -1.6, "DD-PBE0": -2.6, "HISS": -3.0, "HSE06, relaxed": -1.6}, "range_in_decades": 2.9}, "400 °C": {"prefactor_THz": 250.0, "log10_of_the_rate_per_second": {"r²SCAN": 3.1, "HSE06": 1.9, "DD-PBE0": 1.2, "HISS": 0.8, "HSE06, relaxed": 1.9}, "range_in_decades": 2.2}}}]}, {"charge": "0", "start": {"vacant_O_site_in_the_perfect_film": {"its_metals_(and_how_many_O_each_has)": "Ga at 1.82 Å (4 O), Ga at 1.95 Å (5 O), Zn at 1.98 Å (4 O)", "Bader_charge_e": -1.31, "electron's_potential_energy_over_the_mean_at_O_eV": 0.25}, "trapped_electrons": {"of_the_highest_filled_level": "Ga with 3 O has 26% (and gains 0.76 e), Zn with 3 O has 20% (and gains 0.42 e)", "closest_of_those_metals": "Ga–Zn at 2.43 Å, against 3.07 in the perfect film"}}, "search": "12 relaxations at neighbouring places, 14 NEBs and 15 saddles", "ionising": "It can give electrons to the conduction band. In r²SCAN the lowest such way found has its top 0.84 eV over the start. That is only an upper bound, and has no rate, since the band lies well over its true edge at this k-point. That way is lower than any hop that was found at this charge, so in r²SCAN it would probably ionise first.", "hops": [{"hop": "the vacancy moves", "saddles_on_the_way": 3, "film's_change": {"furthest_move": "O by 2.37 Å", "move_over_0.5_Å": "1 O and 1 Zn", "bonds_broken": "2 Ga–O and 2 Zn–O", "bonds_made": "1 Ga–O"}, "saddle": {"its_unstable_mode_moves_most": "O", "moving_O's_metals": "Ga at 1.81 Å (4 O), Zn at 1.85 Å (4 O)", "atoms_within_3.5_Å_of_the_moving_O_xyz": "O 0.00 0.00 0.00; Ga -0.78 0.52 1.54; Zn 0.93 -1.24 -1.00; Zn 1.75 1.87 0.49; O 0.77 -0.01 -2.69; O -1.35 1.81 -1.94; Ga 0.45 1.78 -2.36; O -1.80 2.03 1.27; O -1.80 -0.95 2.23; Ga -2.19 -1.56 -1.91; O -0.01 0.96 3.17; O 1.36 2.81 -1.20; Ga -2.22 2.47 -0.46; O 0.78 -3.32 0.08; Ga 1.90 0.77 2.77", "imaginary_wavenumber_cm⁻¹": 117}, "end": {"trapped_electrons": {"of_the_highest_filled_level": "Zn with 3 O has 19% (and gains 0.46 e), Ga with 3 O has 19% (and gains 0.63 e)", "closest_of_those_metals": "Zn–Ga at 2.58 Å, against 3.03 in the perfect film"}, "metals_about_the_emptied_site": "Ga2Zn2"}, "end_over_the_start_eV": {"r²SCAN": 0.64, "HSE06": 0.62, "DD-PBE0": 0.6, "HISS": 0.57, "HSE06, relaxed": 0.63}, "barrier_eV": {"r²SCAN": 1.69, "HSE06": 1.73, "DD-PBE0": 1.73, "HISS": 1.72, "HSE06, relaxed": 1.73}, "barrier's_range_across_methods": {"eV": 0.05, "percent_of_their_mean": 3}, "zero-point_change_eV": 0.04, "rates": {"100 °C": {"prefactor_THz": 7.1, "log10_of_the_rate_per_second": {"r²SCAN": -9.9, "HSE06": -10.6, "DD-PBE0": -10.6, "HISS": -10.3, "HSE06, relaxed": -10.6}, "range_in_decades": 0.6}, "250 °C": {"prefactor_THz": 10.0, "log10_of_the_rate_per_second": {"r²SCAN": -3.2, "HSE06": -3.7, "DD-PBE0": -3.7, "HISS": -3.5, "HSE06, relaxed": -3.7}, "range_in_decades": 0.5}, "400 °C": {"prefactor_THz": 12.0, "log10_of_the_rate_per_second": {"r²SCAN": 0.5, "HSE06": 0.1, "DD-PBE0": 0.1, "HISS": 0.2, "HSE06, relaxed": 0.1}, "range_in_decades": 0.4}}}]}], "note_on_the_runs": "A run of rough relaxations has up to four, with the time of all and the steps of the longest.", "run_times": ["rough r²SCAN relaxations of a search, in our DFT code, 9 runs (167 atoms): 527 to 896 s each on 4 vCPUs (AMD EPYC, Intel Xeon).", "rough r²SCAN bands, with their saddles and descents, in our DFT code, 66 runs (167 atoms): 175 to 5,499 s each on 4 vCPUs (AMD EPYC, Intel Xeon).", "rough r²SCAN bands, with their saddles and descents, in our DFT code, 5 runs (167 atoms): 405 to 1,390 s each on 8 vCPUs (AMD EPYC, Intel Xeon).", "r²SCAN saddle search and single point, in our DFT code, 5 runs (167 atoms): 177 to 400 s each on 8 vCPUs (AMD EPYC, Intel Xeon).", "single points in HSE06, DD-PBE0, HISS, with the search for lower states, in our DFT code, 8 runs (167 atoms): 38 to 95 s each on one H100.", "HSE06 saddle search and single point, in our DFT code, 4 runs (167 atoms): 26 to 36 s each on one H100.", "r²SCAN relaxation and single point, in our DFT code, 4 runs (167 atoms): 160 to 599 s each on 8 vCPUs (AMD EPYC, Intel Xeon).", "HSE06 relaxation and single point, in our DFT code, 4 runs (167 atoms): 21 to 27 s each on one H100.", "the whole cell's rough r²SCAN force constants, by finite differences, in our DFT code, 10 runs (167 atoms): 162 to 244 s each on one H100.", "single points in r²SCAN, HSE06, DD-PBE0, HISS, with the search for lower states, in our DFT code, 7 runs (167 atoms): 43 to 53 s each on one H100."]}